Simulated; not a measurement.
{"series": "Interstitials diffusing along the coincidence interface of B20 CoSi(001) with Ta-terminated WC-type TaN(0001)", "what_changes": "the moving element", "about": "These values are gathered from the members' own records, and the series may have further members that aren't given here. A pair of members is compared in the methods that have both. The methods disagree on it if two put it in opposite orders, each by more than any stated margin, and it's otherwise too close to tell if one is within that margin. Signs are counted likewise. A percentage is null where the mean size is within the margin. Agreement between methods doesn't show that they're right.", "quantities": [{"quantity": "migration barrier in the easiest direction, in eV", "methods_and_checks": ["r²SCAN forms and saddles in the DFT code, from a learned potential's search, with the other methods as single points on those structures, scaled to their own lattices. They're at 0 K, with one defect in a small periodic cell. Each migration barrier counts from the lowest state in its own cell, so an interface that binds the mover can have a higher one than the crystal and still carry more. A migration barrier leaves out the cost of forming the defect. Antisites weren't sought beside a guest, while one of the host's own defects stands for any small group that was found with that atom less or more. Guests weren't tried inside the liner or cap. This sort missed its lab check, of activation energies along wires' interfaces. Differences between liners or caps were off by 0.39 eV, or 128% of their measured size. Real liners and caps are often amorphous, and ours are crystals."], "members": [{"member": "H as an interstitial", "note": "For H as an interstitial, at the interface: in r²SCAN, the cell without the defect is magnetic, which may be an artefact. For H as an interstitial, at the interface: the final single point at its lowest form is magnetic, which lowers it by 0.29 eV in r²SCAN, and it wasn't relaxed in that state. For H as an interstitial, at the interface: the final single point at its highest point along [100] is magnetic, which lowers it by 0.26 eV in r²SCAN, and it wasn't relaxed in that state. r²SCAN gives CoSi moments here that are probably that functional's error, and which have moved its values at such interfaces by up to about 30%. So the other methods are the better guide.", "r²SCAN": 0.73, "PBEsol": 0.67, "RPBE": 0.67}, {"member": "C as an interstitial", "note": "For C as an interstitial, at the interface: in r²SCAN, the cell without the defect is magnetic, which may be an artefact. For C as an interstitial, at the interface: the final single point at its lowest form is magnetic, which lowers it by 0.24 eV in r²SCAN, and it wasn't relaxed in that state. For C as an interstitial, at the interface: the final single point at its highest point along [100] is magnetic, which lowers it by 0.26 eV in r²SCAN, and it wasn't relaxed in that state. r²SCAN gives CoSi moments here that are probably that functional's error, and which have moved its values at such interfaces by up to about 30%. So the other methods are the better guide.", "r²SCAN": 1.87, "PBEsol": 1.75, "RPBE": 1.58}, {"member": "O as an interstitial", "note": "For O as an interstitial, at the interface: in r²SCAN, the cell without the defect is magnetic, which may be an artefact. For O as an interstitial, at the interface: the final single point at its lowest form is magnetic, which lowers it by 0.29 eV in r²SCAN, and it wasn't relaxed in that state. For O as an interstitial, at the interface: the final single point at its highest point along [100] is magnetic, which lowers it by 0.28 eV in r²SCAN, and it wasn't relaxed in that state. r²SCAN gives CoSi moments here that are probably that functional's error, and which have moved its values at such interfaces by up to about 30%. So the other methods are the better guide.", "r²SCAN": 2.3, "PBEsol": 2.22, "RPBE": 2.05}, {"member": "the Si interstitial", "note": "In the perfect crystal its lowest form is Si on Co and what that has displaced, which in r²SCAN is 0.55 eV under the lowest listed one with no antisite. For the Si interstitial, at the interface: its route along [100] passes a form with an atom on another element's site, and such routes weren't sought systematically. For the Si interstitial, at the interface: in r²SCAN, the cell without the defect is magnetic, which may be an artefact. For the Si interstitial, at the interface: the final single point at its lowest form is magnetic, which lowers it by 0.25 eV in r²SCAN, and it wasn't relaxed in that state. For the Si interstitial, at the interface: the final single point at its highest point along [100] is magnetic, which lowers it by 0.28 eV in r²SCAN, and it wasn't relaxed in that state. r²SCAN gives CoSi moments here that are probably that functional's error, and which have moved its values at such interfaces by up to about 30%. So the other methods are the better guide.", "r²SCAN": 2.06, "PBEsol": 2.0, "RPBE": 1.77}, {"member": "the Co interstitial", "note": "At the interface its lowest form is Co on Si and what that has displaced, which in r²SCAN is 0.22 eV under the lowest listed one with no antisite. For the Co interstitial, at the interface: its lowest form has an atom on another element's site, and might come apart. For the Co interstitial, at the interface: in r²SCAN, the cell without the defect is magnetic, which may be an artefact. For the Co interstitial, at the interface: the final single point at its lowest form is magnetic, which lowers it by 0.46 eV in r²SCAN, and it wasn't relaxed in that state. For the Co interstitial, at the interface: the final single point at its highest point along [100] is magnetic, which lowers it by 0.48 eV in r²SCAN, and it wasn't relaxed in that state. r²SCAN gives CoSi moments here that are probably that functional's error, and which have moved its values at such interfaces by up to about 30%. So the other methods are the better guide.", "r²SCAN": 2.07, "PBEsol": 2.11, "RPBE": 1.91}], "agreement": {"margin": 0.05, "all methods": {"on_each_member's_sign": {"agree": 5, "disagree": 0}, "on_each_pair's_order": {"agree": 9, "disagree": 0, "too_close_to_tell": 1}}, "PBEsol against r²SCAN": {"on_each_member's_sign": {"agree": 5, "disagree": 0}, "on_each_pair's_order": {"agree": 9, "disagree": 0, "too_close_to_tell": 1}, "mean_difference": -0.056, "mean_absolute_difference_as_percent_of_the_mean_size": 4.0, "mean_absolute_difference_in_changes_between_members_as_percent_of_their_mean_size": 10.2}, "RPBE against r²SCAN": {"on_each_member's_sign": {"agree": 5, "disagree": 0}, "on_each_pair's_order": {"agree": 9, "disagree": 0, "too_close_to_tell": 1}, "mean_difference": -0.21, "mean_absolute_difference_as_percent_of_the_mean_size": 11.6, "mean_absolute_difference_in_changes_between_members_as_percent_of_their_mean_size": 17.7}}}, {"quantity": "segregation energy of the lowest state, in eV (negative where it's bound)", "methods_and_checks": [{"for": ["H as an interstitial", "C as an interstitial", "O as an interstitial"], "about": "r²SCAN forms and saddles in the DFT code, from a learned potential's search, with the other methods as single points on those structures, scaled to their own lattices. They're at 0 K, with one defect in a small periodic cell. Each migration barrier counts from the lowest state in its own cell, so an interface that binds the mover can have a higher one than the crystal and still carry more. A migration barrier leaves out the cost of forming the defect. Antisites weren't sought beside a guest, while one of the host's own defects stands for any small group that was found with that atom less or more. Guests weren't tried inside the liner or cap. This sort missed its lab check, of activation energies along wires' interfaces. Differences between liners or caps were off by 0.39 eV, or 128% of their measured size. Real liners and caps are often amorphous, and ours are crystals."}, {"for": ["the Si interstitial", "the Co interstitial"], "about": "r²SCAN forms and saddles in the DFT code, from a learned potential's search, with the other methods as single points on those structures, scaled to their own lattices. They're at 0 K, with one defect in a small periodic cell. Each migration barrier counts from the lowest state in its own cell, so an interface that binds the mover can have a higher one than the crystal and still carry more. A migration barrier leaves out the cost of forming the defect. Antisites weren't sought beside a guest, while one of the host's own defects stands for any small group that was found with that atom less or more. Guests weren't tried inside the liner or cap. This sort missed its lab check, of activation energies along wires' interfaces. Differences between liners or caps were off by 0.39 eV, or 128% of their measured size. Real liners and caps are often amorphous, and ours are crystals. The perfect crystal's energy, from which a segregation energy counts, is corrected to a cell of 432 sites, by r²SCAN's change there, in every method. "}], "members": [{"member": "H as an interstitial", "note": "For H as an interstitial, at the interface: in r²SCAN, the cell without the defect is magnetic, which may be an artefact. For H as an interstitial, at the interface: the final single point at its lowest form is magnetic, which lowers it by 0.29 eV in r²SCAN, and it wasn't relaxed in that state. For H as an interstitial, at the interface: the final single point at its highest point along [100] is magnetic, which lowers it by 0.26 eV in r²SCAN, and it wasn't relaxed in that state. r²SCAN gives CoSi moments here that are probably that functional's error, and which have moved its values at such interfaces by up to about 30%. So the other methods are the better guide.", "r²SCAN": -0.92, "PBEsol": -0.83, "RPBE": -0.88}, {"member": "C as an interstitial", "note": "For C as an interstitial, at the interface: in r²SCAN, the cell without the defect is magnetic, which may be an artefact. For C as an interstitial, at the interface: the final single point at its lowest form is magnetic, which lowers it by 0.24 eV in r²SCAN, and it wasn't relaxed in that state. For C as an interstitial, at the interface: the final single point at its highest point along [100] is magnetic, which lowers it by 0.26 eV in r²SCAN, and it wasn't relaxed in that state. r²SCAN gives CoSi moments here that are probably that functional's error, and which have moved its values at such interfaces by up to about 30%. So the other methods are the better guide.", "r²SCAN": -3.79, "PBEsol": -3.7, "RPBE": -3.41}, {"member": "O as an interstitial", "note": "For O as an interstitial, at the interface: in r²SCAN, the cell without the defect is magnetic, which may be an artefact. For O as an interstitial, at the interface: the final single point at its lowest form is magnetic, which lowers it by 0.29 eV in r²SCAN, and it wasn't relaxed in that state. For O as an interstitial, at the interface: the final single point at its highest point along [100] is magnetic, which lowers it by 0.28 eV in r²SCAN, and it wasn't relaxed in that state. For O as an interstitial, in the perfect crystal: the final single point at its lowest form is magnetic, which lowers it by 0.09 eV in r²SCAN, and it wasn't relaxed in that state. r²SCAN gives CoSi moments here that are probably that functional's error, and which have moved its values at such interfaces by up to about 30%. So the other methods are the better guide.", "r²SCAN": -3.65, "PBEsol": -3.76, "RPBE": -3.49}, {"member": "the Si interstitial", "note": "In the perfect crystal its lowest form is Si on Co and what that has displaced, which in r²SCAN is 0.55 eV under the lowest listed one with no antisite. For the Si interstitial, at the interface: its route along [100] passes a form with an atom on another element's site, and such routes weren't sought systematically. For the Si interstitial, at the interface: in r²SCAN, the cell without the defect is magnetic, which may be an artefact. For the Si interstitial, at the interface: the final single point at its lowest form is magnetic, which lowers it by 0.25 eV in r²SCAN, and it wasn't relaxed in that state. For the Si interstitial, at the interface: the final single point at its highest point along [100] is magnetic, which lowers it by 0.28 eV in r²SCAN, and it wasn't relaxed in that state. For the Si interstitial, in the perfect crystal: its lowest form has an atom on another element's site, and might come apart. r²SCAN gives CoSi moments here that are probably that functional's error, and which have moved its values at such interfaces by up to about 30%. So the other methods are the better guide.", "r²SCAN": -4.07, "PBEsol": -4.12, "RPBE": -3.81}, {"member": "the Co interstitial", "note": "At the interface its lowest form is Co on Si and what that has displaced, which in r²SCAN is 0.22 eV under the lowest listed one with no antisite. For the Co interstitial, at the interface: its lowest form has an atom on another element's site, and might come apart. For the Co interstitial, at the interface: in r²SCAN, the cell without the defect is magnetic, which may be an artefact. For the Co interstitial, at the interface: the final single point at its lowest form is magnetic, which lowers it by 0.46 eV in r²SCAN, and it wasn't relaxed in that state. For the Co interstitial, at the interface: the final single point at its highest point along [100] is magnetic, which lowers it by 0.48 eV in r²SCAN, and it wasn't relaxed in that state. For the Co interstitial, in the perfect crystal: the final single point at its lowest form is magnetic, which lowers it by 0.38 eV in r²SCAN, 0.07 eV in PBEsol and 0.11 eV in RPBE, and it wasn't relaxed in that state. For the Co interstitial, in the perfect crystal: the final single point at its highest point in any direction is magnetic, which lowers it by 0.29 eV in r²SCAN and 0.08 eV in RPBE, and it wasn't relaxed in that state. r²SCAN gives CoSi moments here that are probably that functional's error, and which have moved its values at such interfaces by up to about 30%. So the other methods are the better guide. In the perfect crystal's larger cell, r²SCAN's final single point has forces of up to 0.58 eV/Å, so that form may lie somewhat lower.", "r²SCAN": -3.11, "PBEsol": -3.24, "RPBE": -2.97}], "agreement": {"margin": 0.05, "all methods": {"on_each_member's_sign": {"agree": 5, "disagree": 0}, "on_each_pair's_order": {"agree": 9, "disagree": 1}}, "PBEsol against r²SCAN": {"on_each_member's_sign": {"agree": 5, "disagree": 0}, "on_each_pair's_order": {"agree": 9, "disagree": 1}, "mean_difference": -0.022, "mean_absolute_difference_as_percent_of_the_mean_size": 3.0, "mean_absolute_difference_in_changes_between_members_as_percent_of_their_mean_size": 9.2}, "RPBE against r²SCAN": {"on_each_member's_sign": {"agree": 5, "disagree": 0}, "on_each_pair's_order": {"agree": 9, "disagree": 1}, "mean_difference": 0.196, "mean_absolute_difference_as_percent_of_the_mean_size": 6.3, "mean_absolute_difference_in_changes_between_members_as_percent_of_their_mean_size": 11.5}}}, {"quantity": "migration barrier in the easiest direction less the perfect crystal's, in eV", "methods_and_checks": ["r²SCAN forms and saddles in the DFT code, from a learned potential's search, with the other methods as single points on those structures, scaled to their own lattices. They're at 0 K, with one defect in a small periodic cell. Each migration barrier counts from the lowest state in its own cell, so an interface that binds the mover can have a higher one than the crystal and still carry more. A migration barrier leaves out the cost of forming the defect. Antisites weren't sought beside a guest, while one of the host's own defects stands for any small group that was found with that atom less or more. Guests weren't tried inside the liner or cap. This sort missed its lab check, of activation energies along wires' interfaces. Differences between liners or caps were off by 0.39 eV, or 128% of their measured size. Real liners and caps are often amorphous, and ours are crystals."], "members": [{"member": "H as an interstitial", "note": "For H as an interstitial, at the interface: in r²SCAN, the cell without the defect is magnetic, which may be an artefact. For H as an interstitial, at the interface: the final single point at its lowest form is magnetic, which lowers it by 0.29 eV in r²SCAN, and it wasn't relaxed in that state. For H as an interstitial, at the interface: the final single point at its highest point along [100] is magnetic, which lowers it by 0.26 eV in r²SCAN, and it wasn't relaxed in that state. r²SCAN gives CoSi moments here that are probably that functional's error, and which have moved its values at such interfaces by up to about 30%. So the other methods are the better guide.", "r²SCAN": -0.22, "PBEsol": -0.31, "RPBE": -0.19}, {"member": "C as an interstitial", "note": "For C as an interstitial, at the interface: in r²SCAN, the cell without the defect is magnetic, which may be an artefact. For C as an interstitial, at the interface: the final single point at its lowest form is magnetic, which lowers it by 0.24 eV in r²SCAN, and it wasn't relaxed in that state. For C as an interstitial, at the interface: the final single point at its highest point along [100] is magnetic, which lowers it by 0.26 eV in r²SCAN, and it wasn't relaxed in that state. r²SCAN gives CoSi moments here that are probably that functional's error, and which have moved its values at such interfaces by up to about 30%. So the other methods are the better guide.", "r²SCAN": 1.26, "PBEsol": 1.16, "RPBE": 1.08}, {"member": "O as an interstitial", "note": "For O as an interstitial, at the interface: in r²SCAN, the cell without the defect is magnetic, which may be an artefact. For O as an interstitial, at the interface: the final single point at its lowest form is magnetic, which lowers it by 0.29 eV in r²SCAN, and it wasn't relaxed in that state. For O as an interstitial, at the interface: the final single point at its highest point along [100] is magnetic, which lowers it by 0.28 eV in r²SCAN, and it wasn't relaxed in that state. For O as an interstitial, in the perfect crystal: the final single point at its lowest form is magnetic, which lowers it by 0.09 eV in r²SCAN, and it wasn't relaxed in that state. r²SCAN gives CoSi moments here that are probably that functional's error, and which have moved its values at such interfaces by up to about 30%. So the other methods are the better guide.", "r²SCAN": 1.19, "PBEsol": 1.26, "RPBE": 1.13}, {"member": "the Si interstitial", "note": "In the perfect crystal its lowest form is Si on Co and what that has displaced, which in r²SCAN is 0.55 eV under the lowest listed one with no antisite. For the Si interstitial, at the interface: its route along [100] passes a form with an atom on another element's site, and such routes weren't sought systematically. For the Si interstitial, at the interface: in r²SCAN, the cell without the defect is magnetic, which may be an artefact. For the Si interstitial, at the interface: the final single point at its lowest form is magnetic, which lowers it by 0.25 eV in r²SCAN, and it wasn't relaxed in that state. For the Si interstitial, at the interface: the final single point at its highest point along [100] is magnetic, which lowers it by 0.28 eV in r²SCAN, and it wasn't relaxed in that state. For the Si interstitial, in the perfect crystal: its lowest form has an atom on another element's site, and might come apart. r²SCAN gives CoSi moments here that are probably that functional's error, and which have moved its values at such interfaces by up to about 30%. So the other methods are the better guide.", "r²SCAN": 1.25, "PBEsol": 1.23, "RPBE": 1.08}, {"member": "the Co interstitial", "note": "At the interface its lowest form is Co on Si and what that has displaced, which in r²SCAN is 0.22 eV under the lowest listed one with no antisite. For the Co interstitial, at the interface: its lowest form has an atom on another element's site, and might come apart. For the Co interstitial, at the interface: in r²SCAN, the cell without the defect is magnetic, which may be an artefact. For the Co interstitial, at the interface: the final single point at its lowest form is magnetic, which lowers it by 0.46 eV in r²SCAN, and it wasn't relaxed in that state. For the Co interstitial, at the interface: the final single point at its highest point along [100] is magnetic, which lowers it by 0.48 eV in r²SCAN, and it wasn't relaxed in that state. For the Co interstitial, in the perfect crystal: the final single point at its lowest form is magnetic, which lowers it by 0.38 eV in r²SCAN, 0.07 eV in PBEsol and 0.11 eV in RPBE, and it wasn't relaxed in that state. For the Co interstitial, in the perfect crystal: the final single point at its highest point in any direction is magnetic, which lowers it by 0.29 eV in r²SCAN and 0.08 eV in RPBE, and it wasn't relaxed in that state. r²SCAN gives CoSi moments here that are probably that functional's error, and which have moved its values at such interfaces by up to about 30%. So the other methods are the better guide. In the perfect crystal's larger cell, r²SCAN's final single point has forces of up to 0.58 eV/Å, so that form may lie somewhat lower.", "r²SCAN": 0.67, "PBEsol": 0.82, "RPBE": 0.69}], "agreement": {"margin": 0.05, "all methods": {"on_each_member's_sign": {"agree": 5, "disagree": 0}, "on_each_pair's_order": {"agree": 7, "disagree": 1, "too_close_to_tell": 2}}, "PBEsol against r²SCAN": {"on_each_member's_sign": {"agree": 5, "disagree": 0}, "on_each_pair's_order": {"agree": 7, "disagree": 1, "too_close_to_tell": 2}, "mean_difference": 0.002, "mean_absolute_difference_as_percent_of_the_mean_size": 9.4, "mean_absolute_difference_in_changes_between_members_as_percent_of_their_mean_size": 18.6}, "RPBE against r²SCAN": {"on_each_member's_sign": {"agree": 5, "disagree": 0}, "on_each_pair's_order": {"agree": 7, "disagree": 0, "too_close_to_tell": 3}, "mean_difference": -0.072, "mean_absolute_difference_as_percent_of_the_mean_size": 10.0, "mean_absolute_difference_in_changes_between_members_as_percent_of_their_mean_size": 17.2}}}, {"quantity": "activation energy of that mover's dilute flux in the easiest direction less the perfect crystal's, in eV (with the segregation energy counted)", "methods_and_checks": [{"for": ["H as an interstitial", "C as an interstitial", "O as an interstitial"], "about": "r²SCAN forms and saddles in the DFT code, from a learned potential's search, with the other methods as single points on those structures, scaled to their own lattices. They're at 0 K, with one defect in a small periodic cell. Each migration barrier counts from the lowest state in its own cell, so an interface that binds the mover can have a higher one than the crystal and still carry more. A migration barrier leaves out the cost of forming the defect. Antisites weren't sought beside a guest, while one of the host's own defects stands for any small group that was found with that atom less or more. Guests weren't tried inside the liner or cap. This sort missed its lab check, of activation energies along wires' interfaces. Differences between liners or caps were off by 0.39 eV, or 128% of their measured size. Real liners and caps are often amorphous, and ours are crystals."}, {"for": ["the Si interstitial", "the Co interstitial"], "about": "r²SCAN forms and saddles in the DFT code, from a learned potential's search, with the other methods as single points on those structures, scaled to their own lattices. They're at 0 K, with one defect in a small periodic cell. Each migration barrier counts from the lowest state in its own cell, so an interface that binds the mover can have a higher one than the crystal and still carry more. A migration barrier leaves out the cost of forming the defect. Antisites weren't sought beside a guest, while one of the host's own defects stands for any small group that was found with that atom less or more. Guests weren't tried inside the liner or cap. This sort missed its lab check, of activation energies along wires' interfaces. Differences between liners or caps were off by 0.39 eV, or 128% of their measured size. Real liners and caps are often amorphous, and ours are crystals. The perfect crystal's energy, from which a segregation energy counts, is corrected to a cell of 432 sites, by r²SCAN's change there, in every method. "}], "members": [{"member": "H as an interstitial", "note": "For H as an interstitial, at the interface: in r²SCAN, the cell without the defect is magnetic, which may be an artefact. For H as an interstitial, at the interface: the final single point at its lowest form is magnetic, which lowers it by 0.29 eV in r²SCAN, and it wasn't relaxed in that state. For H as an interstitial, at the interface: the final single point at its highest point along [100] is magnetic, which lowers it by 0.26 eV in r²SCAN, and it wasn't relaxed in that state. r²SCAN gives CoSi moments here that are probably that functional's error, and which have moved its values at such interfaces by up to about 30%. So the other methods are the better guide.", "r²SCAN": -1.14, "PBEsol": -1.14, "RPBE": -1.07}, {"member": "C as an interstitial", "note": "For C as an interstitial, at the interface: in r²SCAN, the cell without the defect is magnetic, which may be an artefact. For C as an interstitial, at the interface: the final single point at its lowest form is magnetic, which lowers it by 0.24 eV in r²SCAN, and it wasn't relaxed in that state. For C as an interstitial, at the interface: the final single point at its highest point along [100] is magnetic, which lowers it by 0.26 eV in r²SCAN, and it wasn't relaxed in that state. r²SCAN gives CoSi moments here that are probably that functional's error, and which have moved its values at such interfaces by up to about 30%. So the other methods are the better guide.", "r²SCAN": -2.53, "PBEsol": -2.54, "RPBE": -2.33}, {"member": "O as an interstitial", "note": "For O as an interstitial, at the interface: in r²SCAN, the cell without the defect is magnetic, which may be an artefact. For O as an interstitial, at the interface: the final single point at its lowest form is magnetic, which lowers it by 0.29 eV in r²SCAN, and it wasn't relaxed in that state. For O as an interstitial, at the interface: the final single point at its highest point along [100] is magnetic, which lowers it by 0.28 eV in r²SCAN, and it wasn't relaxed in that state. For O as an interstitial, in the perfect crystal: the final single point at its lowest form is magnetic, which lowers it by 0.09 eV in r²SCAN, and it wasn't relaxed in that state. r²SCAN gives CoSi moments here that are probably that functional's error, and which have moved its values at such interfaces by up to about 30%. So the other methods are the better guide.", "r²SCAN": -2.46, "PBEsol": -2.5, "RPBE": -2.37}, {"member": "the Si interstitial", "note": "In the perfect crystal its lowest form is Si on Co and what that has displaced, which in r²SCAN is 0.55 eV under the lowest listed one with no antisite. For the Si interstitial, at the interface: its route along [100] passes a form with an atom on another element's site, and such routes weren't sought systematically. For the Si interstitial, at the interface: in r²SCAN, the cell without the defect is magnetic, which may be an artefact. For the Si interstitial, at the interface: the final single point at its lowest form is magnetic, which lowers it by 0.25 eV in r²SCAN, and it wasn't relaxed in that state. For the Si interstitial, at the interface: the final single point at its highest point along [100] is magnetic, which lowers it by 0.28 eV in r²SCAN, and it wasn't relaxed in that state. For the Si interstitial, in the perfect crystal: its lowest form has an atom on another element's site, and might come apart. r²SCAN gives CoSi moments here that are probably that functional's error, and which have moved its values at such interfaces by up to about 30%. So the other methods are the better guide.", "r²SCAN": -2.81, "PBEsol": -2.89, "RPBE": -2.73}, {"member": "the Co interstitial", "note": "At the interface its lowest form is Co on Si and what that has displaced, which in r²SCAN is 0.22 eV under the lowest listed one with no antisite. For the Co interstitial, at the interface: its lowest form has an atom on another element's site, and might come apart. For the Co interstitial, at the interface: in r²SCAN, the cell without the defect is magnetic, which may be an artefact. For the Co interstitial, at the interface: the final single point at its lowest form is magnetic, which lowers it by 0.46 eV in r²SCAN, and it wasn't relaxed in that state. For the Co interstitial, at the interface: the final single point at its highest point along [100] is magnetic, which lowers it by 0.48 eV in r²SCAN, and it wasn't relaxed in that state. For the Co interstitial, in the perfect crystal: the final single point at its lowest form is magnetic, which lowers it by 0.38 eV in r²SCAN, 0.07 eV in PBEsol and 0.11 eV in RPBE, and it wasn't relaxed in that state. For the Co interstitial, in the perfect crystal: the final single point at its highest point in any direction is magnetic, which lowers it by 0.29 eV in r²SCAN and 0.08 eV in RPBE, and it wasn't relaxed in that state. r²SCAN gives CoSi moments here that are probably that functional's error, and which have moved its values at such interfaces by up to about 30%. So the other methods are the better guide. In the perfect crystal's larger cell, r²SCAN's final single point has forces of up to 0.58 eV/Å, so that form may lie somewhat lower.", "r²SCAN": -2.44, "PBEsol": -2.42, "RPBE": -2.28}], "agreement": {"margin": 0.05, "all methods": {"on_each_member's_sign": {"agree": 5, "disagree": 0}, "on_each_pair's_order": {"agree": 7, "disagree": 0, "too_close_to_tell": 3}}, "PBEsol against r²SCAN": {"on_each_member's_sign": {"agree": 5, "disagree": 0}, "on_each_pair's_order": {"agree": 8, "disagree": 0, "too_close_to_tell": 2}, "mean_difference": -0.022, "mean_absolute_difference_as_percent_of_the_mean_size": 1.3, "mean_absolute_difference_in_changes_between_members_as_percent_of_their_mean_size": 7.0}, "RPBE against r²SCAN": {"on_each_member's_sign": {"agree": 5, "disagree": 0}, "on_each_pair's_order": {"agree": 7, "disagree": 0, "too_close_to_tell": 3}, "mean_difference": 0.12, "mean_absolute_difference_as_percent_of_the_mean_size": 5.3, "mean_absolute_difference_in_changes_between_members_as_percent_of_their_mean_size": 9.9}}}]}